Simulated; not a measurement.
{"material": "amorphous Si₆₈Al₃₂ oxynitride with 32% N", "family": "silicate, aluminate and oxynitride glasses", "design": {"Al": 32, "Mg": 0, "Sr": 0, "La": 0, "Y": 0, "Sc": 0, "Ta": 0, "Ti": 0, "nitrogen": 32}, "nominal_atomic_percent": {"Si": 26.29, "Al": 12.37, "O": 41.71, "N": 19.63}, "method": "One small cell of this glass, which a learned potential quenched from the melt. r²SCAN in the DFT code relaxed the atoms without spin, in a cell whose volume the potential had set, and HSE06 was run on the result. A gap lies between a cell's highest filled and lowest empty levels at Γ, so tail and defect states count. The formation energy is from the elements' crystals and O₂ and N₂ molecules, with no correction. The quench is many orders of magnitude faster than any real melt's, and the glass has no hydrogen or pores, so a deposited film may be denser or lighter. This composition may crystallise, unmix or lose nitrogen when it is really melted.", "check_against_measurements": "None of these values has been checked against measurements.", "atoms_in_the_cell": {"Al": 10, "N": 16, "O": 35, "Si": 22}, "shows_crystalline_order": false, "formation_energy_ev_per_atom": -2.29, "r2scan_gap_ev": 3.808, "hse06_gap_ev": 4.741, "relaxation": {"converged": true, "steps": 6, "energy_change_ev": -0.123, "largest_force_left_ev_per_angstrom": 0.031}, "structure_from_the_learned_potential": {"cubic_cell_side_angstrom": 10.109, "positions_angstrom": {"Al": [[6.553, 9.459, 8.098], [9.615, 8.59, 8.41], [6.029, 3.521, 9.647], [9.853, 4.455, 4.279], [8.604, 10.079, 5.59], [8.111, 4.672, 1.586], [7.627, 4.977, 7.275], [4.618, 1.152, 3.835], [2.036, 3.613, 4.887], [1.176, 0.852, 9.79]], "N": [[8.324, 4.159, 3.363], [4.33, 10.061, 5.232], [7.359, 0.421, 6.791], [1.911, 9.557, 0.821], [0.433, 7.446, 9.441], [6.806, 1.986, 8.897], [5.192, 2.277, 6.576], [7.641, 0.773, 1.27], [5.62, 4.624, 4.781], [1.368, 6.642, 1.501], [8.622, 0.976, 3.955], [0.256, 0.562, 5.695], [6.302, 4.921, 2.045], [4.039, 7.031, 5.529], [9.558, 6.098, 5.22], [4.362, 4.004, 0.231]], "O": [[2.25, 2.208, 9.801], [9.339, 5.296, 0.592], [2.086, 3.999, 1.685], [2.165, 8.804, 6.155], [0.687, 4.048, 6.027], [6.267, 10.011, 3.378], [9.627, 1.557, 9.816], [8.031, 8.425, 4.512], [6.994, 6.419, 6.039], [5.148, 6.592, 0.289], [0.783, 9.92, 8.234], [6.401, 5.069, 8.601], [1.657, 6.282, 6.95], [6.264, 7.728, 8.258], [5.908, 7.271, 3.77], [3.79, 5.763, 2.447], [8.108, 9.175, 9.35], [3.749, 0.764, 2.416], [1.6, 5.084, 3.88], [7.613, 3.36, 6.668], [4.09, 6.15, 8.04], [2.678, 1.16, 6.989], [3.349, 4.468, 6.146], [9.619, 8.827, 1.441], [0.673, 2.803, 4.009], [6.188, 2.333, 3.361], [1.674, 4.826, 9.468], [9.222, 5.497, 7.745], [4.89, 10.045, 7.976], [8.957, 8.308, 6.767], [2.83, 8.65, 3.471], [7.225, 8.26, 1.779], [7.625, 3.344, 0.531], [3.619, 2.708, 4.489], [1.168, 0.526, 3.095]], "Si": [[5.537, 6.343, 5.023], [2.635, 3.686, 0.158], [2.188, 5.475, 2.401], [0.18, 1.244, 4.134], [4.862, 5.317, 1.295], [1.474, 0.079, 6.719], [6.84, 8.469, 3.315], [3.376, 8.652, 5.034], [4.276, 0.762, 6.748], [8.451, 7.237, 5.627], [8.066, 1.85, 10.074], [0.618, 5.901, 0.056], [8.174, 9.278, 0.908], [0.279, 5.512, 6.609], [6.851, 1.995, 7.178], [0.913, 8.179, 0.83], [5.461, 6.491, 8.832], [6.636, 4.046, 3.462], [3.217, 6.078, 6.709], [2.46, 9.924, 2.415], [4.601, 3.506, 5.581], [7.35, 1.137, 2.927]]}}, "structure_relaxed_by_dft": {"cubic_cell_side_angstrom": 10.109, "positions_angstrom": {"Al": [[6.542, 9.465, 8.084], [9.603, 8.579, 8.413], [5.998, 3.482, 9.662], [9.844, 4.445, 4.296], [8.615, 0.033, 5.588], [8.108, 4.67, 1.58], [7.646, 4.946, 7.29], [4.623, 1.147, 3.834], [2.049, 3.628, 4.876], [1.179, 0.85, 9.799]], "N": [[8.331, 4.152, 3.356], [4.32, 10.077, 5.236], [7.346, 0.421, 6.774], [1.933, 9.543, 0.817], [0.423, 7.445, 9.434], [6.801, 1.978, 8.882], [5.194, 2.278, 6.585], [7.638, 0.774, 1.274], [5.621, 4.629, 4.791], [1.333, 6.622, 1.49], [8.645, 0.999, 3.942], [0.268, 0.575, 5.697], [6.296, 4.94, 2.058], [4.046, 7.04, 5.545], [9.556, 6.086, 5.228], [4.343, 4.012, 0.238]], "O": [[2.256, 2.204, 9.78], [9.316, 5.277, 0.562], [2.05, 3.998, 1.667], [2.172, 8.817, 6.143], [0.688, 4.042, 6.026], [6.29, 10.022, 3.402], [9.624, 1.557, 9.824], [8.045, 8.417, 4.498], [7.004, 6.423, 6.015], [5.159, 6.599, 0.302], [0.763, 9.914, 8.23], [6.403, 5.059, 8.593], [1.657, 6.292, 6.958], [6.255, 7.724, 8.245], [5.886, 7.303, 3.773], [3.765, 5.754, 2.436], [8.089, 9.191, 9.35], [3.76, 0.791, 2.406], [1.598, 5.097, 3.883], [7.63, 3.349, 6.644], [4.085, 6.138, 8.064], [2.679, 1.144, 7.015], [3.341, 4.473, 6.156], [9.627, 8.851, 1.404], [0.682, 2.803, 4.011], [6.198, 2.336, 3.367], [1.655, 4.82, 9.456], [9.241, 5.467, 7.759], [4.88, 10.035, 7.988], [8.952, 8.288, 6.778], [2.866, 8.645, 3.458], [7.242, 8.252, 1.788], [7.581, 3.32, 0.564], [3.621, 2.717, 4.504], [1.207, 0.51, 3.115]], "Si": [[5.541, 6.353, 5.026], [2.612, 3.684, 0.151], [2.165, 5.465, 2.388], [0.21, 1.239, 4.128], [4.849, 5.32, 1.299], [1.469, 0.077, 6.732], [6.845, 8.485, 3.322], [3.375, 8.665, 5.026], [4.274, 0.761, 6.764], [8.463, 7.247, 5.617], [8.066, 1.854, 10.073], [0.594, 5.893, 0.033], [8.173, 9.283, 0.908], [0.281, 5.504, 6.613], [6.861, 1.997, 7.175], [0.927, 8.17, 0.817], [5.466, 6.488, 8.84], [6.647, 4.058, 3.464], [3.222, 6.081, 6.724], [2.486, 9.92, 2.397], [4.601, 3.509, 5.598], [7.363, 1.142, 2.924]]}}, "run_times": ["a learned potential's quench at 7 K/ps in LAMMPS, 4 melts to a run, 4 runs (398 to 401 atoms): 5,588 to 5,755 s each on 4 vCPUs (AMD EPYC).", "a learned potential's quench of 6 small cells in LAMMPS (80 atoms): 252 s on 4 vCPUs (AMD EPYC).", "r²SCAN relaxation, 6 runs (80 to 83 atoms): 16 to 47 s each on 16 vCPUs (AMD EPYC).", "r²SCAN single point, 6 runs (80 to 83 atoms): 5 to 15 s each on 16 vCPUs (AMD EPYC, Intel Xeon).", "HSE06 single point, 6 runs (80 to 83 atoms): 12 to 42 s each on 16 vCPUs (AMD EPYC, Intel Xeon)."]}